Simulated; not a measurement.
{"formula": "Ba4InNbO8", "space_group": "Cmmm", "property": "elastic stiffness", "method": {"name": "r²SCAN, from the stresses under strains of about 1% with the atoms relaxed, at 0 K", "program": "dft", "known_error": "In our tests of r²SCAN on semiconductors and insulators without moments, the bulk modulus was typically 6% from the measured one (167 crystals), and the shear modulus 4%, mostly too high (57)."}, "notes": ["The constants are the independent ones, in Voigt's notation, with x along a and y in the plane of a and b.", "The first three moduli are a polycrystal's, as Hill's means of Reuss's and Voigt's bounds, and they give the sound speeds and the Debye temperature. The hydrostatic bulk modulus is a single crystal's, in the limit of zero pressure. The minimum conductivity is Cahill's estimate of what vibrations alone would carry in the same solid fully disordered, at high temperature, and isn't the crystal's.", "An elastically stable crystal can still have unstable vibrations.", "The remaining notes are on the crystal's structure and ground state.", "In a wide-gap oxide of Ti, V, Nb, Ta, Mo or W, the gap in r²SCAN is typically 0 to 15% below the measured edge of absorption, by our tests."], "structure": {"cell": {"a": 5.885, "b": 13.357, "c": 5.899}, "sites": [["Ba", "4i", 0, 0.3535, 0], ["Ba", "4j", 0, 0.1455, 0.5], ["In", "2a", 0, 0, 0], ["Nb", "2c", 0.5, 0, 0.5], ["O", "4i", 0, 0.161, 0], ["O", "4j", 0, 0.3482, 0.5], ["O", "8o", 0.261, 0, 0.2637]], "relaxed_in": "r²SCAN", "starting_structure": "a guess, made by putting other elements into another crystal's structure, and relaxing or resizing it with learned potentials"}, "values": {"bulk_modulus_GPa": 110, "shear_modulus_GPa": 52.6, "young_modulus_GPa": 136, "poisson_ratio": 0.29, "elastically_stable": true, "elastic_constants_GPa": {"C11": 184, "C12": 75.0, "C13": 65.2, "C22": 189, "C23": 76.0, "C33": 184, "C44": 43.0, "C55": 64.6, "C66": 45.1}, "density_g_per_cm3": 6.34, "hydrostatic_bulk_modulus_GPa": 110, "bulk_modulus_bounds_GPa": [110, 110], "shear_modulus_bounds_GPa": [52.0, 53.3], "universal_anisotropy_index": 0.13, "bulk_over_shear_modulus": 2.09, "young_moduli_along_x_y_z_GPa": [146, 144, 145], "linear_compressibilities_along_x_y_z_per_TPa": [3.19, 2.74, 3.18], "longitudinal_sound_speed_km_per_s": 5.33, "transverse_sound_speed_km_per_s": 2.88, "mean_sound_speed_km_per_s": 3.22, "debye_temperature_K": 376, "minimum_lattice_thermal_conductivity_W_per_m_K": 0.95}, "ground_state": {"method": "r²SCAN", "program": "dft", "energy_above_hull_meV_per_atom": 0, "magnetic_order": "none"}, "run_times": {"this_property": ["r²SCAN relaxation in a fixed cell for the elastic constants, 7 runs (14 atoms, 96 k-points): from 7 s (1 step) to 17 s (6 steps) on 16 vCPUs (AMD EPYC), summing to 92 s."]}}